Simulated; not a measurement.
{"series": "Guests at the Σ9 (221)[1-10] symmetric tilt boundary of Ni (fcc)", "what_changes": "the guest", "about": "These values are gathered from the members' own records, and the series may have further members that aren't given here. A pair of members is compared in the methods that have both. The methods disagree on it if two put it in opposite orders, each by more than any stated margin, and it's otherwise too close to tell if one is within that margin. Signs are counted likewise. A percentage is null where the mean size is within the margin. Agreement between methods doesn't show that they're right.", "quantities": [{"quantity": "segregation energy, in eV: the guest's lowest form at the boundary less its lowest in the bulk, so negative where it's bound", "methods_and_checks": ["In our tests on 14 cases in metals, twice the area moved the lowest segregation energy by 0.04 eV on average (6% of the mean size, and at most 0.20 eV), and the change in the work of separation by 0.05 eV on average (5% of the mean size, and at most 0.39 eV). Harder searches on other potentials found a form over 0.05 eV lower, in the bulk or at the boundary, in none of 40 random cases, and on the faces in 1 of 40. This sort missed its lab check, of segregation energies in metals. Differences between guests' enthalpies in one metal were off by 0.43 eV, or 139% of their measured size. The median of three of our higher-energy boundaries stood for a polycrystal. Ours is the lowest site's energy at 0 K, while a measurement is made hot, and averages over many sites."], "members": [{"member": "H"}, {"member": "Li"}, {"member": "B"}, {"member": "S"}, {"member": "Cr"}, {"member": "Co"}, {"member": "Cu"}, {"member": "Se"}, {"member": "In"}, {"member": "Sn"}, {"member": "Sb"}, {"member": "Te"}, {"member": "W"}, {"member": "Tl"}, {"member": "Pb"}, {"member": "Bi"}]}, {"quantity": "change in the ideal work of separation, in eV for each guest, when the boundary is parted into two free faces, with the guest in its lowest form on or just under either face", "methods_and_checks": ["In our tests on 14 cases in metals, twice the area moved the lowest segregation energy by 0.04 eV on average (6% of the mean size, and at most 0.20 eV), and the change in the work of separation by 0.05 eV on average (5% of the mean size, and at most 0.39 eV). Harder searches on other potentials found a form over 0.05 eV lower, in the bulk or at the boundary, in none of 40 random cases, and on the faces in 1 of 40. This sort passed its lab check, of the sign of a guest's effect on cohesion in metals. Most of those measurements are loose, and the size of the change is unchecked."], "members": [{"member": "H"}, {"member": "Li"}, {"member": "B"}, {"member": "S"}, {"member": "Cr"}, {"member": "Co"}, {"member": "Cu"}, {"member": "Se"}, {"member": "In"}, {"member": "Sn"}, {"member": "Sb"}, {"member": "Te"}, {"member": "Tl"}, {"member": "Pb"}, {"member": "Bi"}]}]}